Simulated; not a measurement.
{"formula": "RaFeIO6", "space_group": "P312", "property": "orbital make-up of the electronic states", "method": {"name": "r²SCAN, with Löwdin's projections of the states", "program": "our DFT code", "known_error": "In our tests on 61 crystals, our DFT code and VASP agreed within 0.05 eV on a centre and 1 point on a share nine times in ten, but another choice of orbitals often changes a share by 10 to 60% of itself, and typically moves a centre by 0.1 eV, or by 0.3 for an early metal's d and 0.7 for a metal's p."}, "notes": ["Our DFT code projects the states on free atoms' orbitals, made orthogonal by Löwdin's method, and our own script averages over energy, so counts and shares are approximate.", "A shell's centre is the mean energy of the middle 80% of its filled states, over all its element's atoms, and its marks are the means around their 10% and 90% points. Its count includes its share of the bonds, so a formally empty shell has one too.", "What a shell has below the lowest energy that is counted, as in the 2s bands of N, O and F, is left out, so its count can be short.", "Energies are from the valence-band top, and states are counted down to −12 eV. A shell may have gaps between its marks, so its centre is a mean and needn't be a level. Weight in a distant band can pull a mark far out, and the centre too.", "The shares of the highest filled and the lowest empty state are means over any states that are degenerate with them. Those within 0.3 eV can differ, since a flatter band nearby can outweigh that state.", "The rest of the states lies in shells that aren't named, such as most elements' outer s, or in no orbital, as between the atoms. Most metals' empty p shells aren't projected on, so their neighbours' counts and shares take in part of that weight.", "The empty d shell of Ra is projected on for the shares, and not for the counts.", "The d shell of Ra is wide enough to take in part of the neighbours' states, so its weight in the filled states can be too high.", "These states are calculated without spin–orbit coupling, which would split I 5p.", "The remaining notes are on the crystal's structure and ground state.", "Nearly all the compounds of Ra from which the hull is built are copies of like elements' compounds, so a missing competing phase is likelier than usual.", "r²SCAN can choose the wrong magnetic order, or give one to a crystal that really has none."], "caution": "The crystal's structure or ground state is in some doubt; see the notes after the results.", "values": {"filled_shells": {"Fe 3d": {"electrons_per_atom": 5.7, "centre_eV": -4.1, "lower_mark_eV": -6.0, "upper_mark_eV": -1.0}, "I 5p": {"electrons_per_atom": 1.4, "centre_eV": -6.65, "lower_mark_eV": -7.2, "upper_mark_eV": -5.0}, "O 2p": {"electrons_per_atom": 5.1, "centre_eV": -3.05, "lower_mark_eV": -6.6, "upper_mark_eV": -1.2}}, "shares_within_0.3_eV_of_the_valence_band_top_percent": {"O 2p": 70, "Fe 3d": 26, "Ra 6d": 1, "the rest": 3}, "shares_within_0.3_eV_of_the_conduction_band_bottom_percent": {"Fe 3d": 76, "O 2p": 15, "the rest": 9}, "shares_of_the_highest_filled_state_percent": {"O 2p": 71, "Fe 3d": 25, "Ra 6d": 1, "the rest": 3}, "shares_of_the_lowest_empty_state_percent": {"Fe 3d": 65, "O 2p": 18, "the rest": 17}}, "structure": {"cell": {"a": 5.255, "c": 5.933}, "sites": [["Ra", "1a", 0, 0, 0], ["Fe", "1d", "1/3", "2/3", 0.5], ["I", "1f", "2/3", "1/3", 0.5], ["O", "6l", 0.3973, 0.0198, 0.6834]], "relaxed_in": "r²SCAN", "starting_structure": "a guess, made by putting other elements into another crystal's structure, with its cell estimated from like compounds, by learned potentials and a fit to DFT's volumes"}, "ground_state": {"method": "r²SCAN", "program": "our DFT code", "energy_above_hull_meV_per_atom": 0, "magnetic_order": "antiferromagnetic"}, "notes_on_the_results": {"notes": ["The remaining notes are on the crystal's structure and ground state.", "A non-collinear magnetic order, of which none was calculated, is likely to be lower.", "Without a U, the gap in r²SCAN of a compound with moments on an open d shell can be several times too narrow."]}, "run_times": {"this_property": ["Our DFT code, r²SCAN single point with density of states, 2 runs (18 atoms, 6×6×6 k-mesh, 12×12×12 k-mesh for the density of states, spin-polarised): 7.0 min each on 16 vCPUs (Intel Xeon).", "Of these, the runs added for the analysis of the shells (methods run: r²SCAN) used 1.9 vCPU-hours.", "Of these, the runs added for the analysis of the band edges (methods run: r²SCAN) used 1.9 vCPU-hours.", "A calculation may also rest on runs that weren't added for it."]}}